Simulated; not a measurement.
{"formula": "FrTiPo2", "space_group": "C2/c", "property": "band gap", "method": {"name": "HSE06, without phonons or spin–orbit coupling, but for the values that name the coupling", "program": "dft", "known_error": "In our tests on 44 magnetic insulators of 3d metals, HSE06 missed the measured gap, mostly an edge of absorption, by 0.7 eV on average, and was usually too wide."}, "notes": ["Whether the gap is direct is judged in the zone of the magnetic cell, which is twice as large as the crystal's primitive cell and folds its bands.", "HSE06 can hold up moments and open a false gap in a compound that is really a metal, as many with one d electron or a mixed valence are.", "That is with the moments along c, and is only an estimate, since a magnet's band edges may be other states in the two methods.", "The remaining notes are on the crystal's structure and ground state.", "Nearly all the compounds of Fr and Po from which the hull is built are copies of like elements' compounds, so a missing competing phase is likelier than usual.", "r²SCAN+rVV10 can choose the wrong magnetic order, or give one to a crystal that really has none."], "caution": "The crystal's structure or ground state is in some doubt; see the notes after the results.", "values": {"band_gap_eV": 1.83, "gap_type": "direct", "least_direct_gap_eV": 1.83, "band_gap_with_spin_orbit_eV": 1.81}, "structure": {"cell": {"a": 8.324, "b": 13.922, "c": 6.618, "beta": 113.49}, "sites": [["Fr", "4e", 0, 0.143, 0.25], ["Ti", "4e", 0, 0.5011, 0.25], ["Po", "8f", 0.2029, 0.3872, 0.1033]], "relaxed_in": "r²SCAN+rVV10", "starting_structure": "a guess, made by putting other elements into another crystal's structure, with its cell estimated from like compounds, by learned potentials and a fit to DFT's volumes"}, "ground_state": {"method": "r²SCAN+rVV10", "program": "dft", "energy_above_hull_meV_per_atom": 0, "band_gap_eV": 0.95, "band_gap_with_spin_orbit_eV": 0.93, "magnetic_order": "antiferromagnetic"}, "notes_on_the_results": {"notes": ["The gap with spin–orbit coupling is HSE06's, less the 0.02 eV that the coupling takes from the gap in r²SCAN+rVV10 on this structure.", "The coupling changes the ground state's gap by at most a third, and on average narrows its direct gaps by under a third of the least one, so the bands are taken not to be inverted by it.", "The remaining notes are on the crystal's structure and ground state.", "The ground state's band edges weren't searched for again with spin–orbit coupling, so its gap with that may be too wide."]}, "run_times": {"this_property": ["HSE06 single point with band energies (16 atoms, 6 k-points, bands at 3 k-points, spin-polarised): 1.9 min on 32 vCPUs (Intel Xeon)."]}}